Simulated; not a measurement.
{"material": "I-42d CdGeAs₂(101) on I4₁/amd ZrSiO₄(100)", "family": "junctions of semiconductors and insulators", "design": {"substrate": "ZrSiO4", "film": "CdGeAs2", "fit": 1}, "method": "One abrupt interface between two stoichiometric slabs in vacuum, at 0 K, with the film strained to the substrate. Indices are on the axes of each space group's standard setting. Each crystal was relaxed beforehand in r²SCAN+rVV10 in VASP. The learned potential PET-MAD ranked its faces and endings, and with D3 chose the arrangement, and but for magnetic metals and some other magnets set the film's thinning and inner displacements and each slab's far face, which DFT holds as they are. r²SCAN+rVV10 in our DFT code (PAW, 480 eV, dipole correction) relaxed up to 6 Å on each side of the interface, and the same atoms of each slab alone, for up to three pairs of endings. The values are those of the pair with the highest work of separation less the cost of its two cuts, which is the potential's less what the bare slabs gain in DFT. Band edges are those of the unstrained bulk crystals in HSE06, plus any spin–orbit shift from r²SCAN in VASP, lined up by the atoms' potentials in each slab's middle, and followed to the interface along any field there.", "check_against_measurements": {"summary": "The valence offsets were compared with published measurements on 103 pairs, whatever face was measured, and the conduction offsets on 40, many of them derived from measured gaps. They were 0.91 and 0.93 eV off (root mean square). Half of the valence offsets were within 0.38 eV, but 19 missed by over 1 eV, and the worst by 3.9 eV. Sorted afterwards, those with a face that is said to be made neutral by a partly filled plane, or with a warning of a field, did no better than predicting no change, and those with a gap of over 6 eV were about 1.2 eV off. The work and the dipole are unchecked. About a fifth of the library was added after this comparison: most of its magnets, ordered alloys and semimetals, every crystal of over 24 atoms, and those with Pr, Nd or a noble gas.", "properties": {"valence offset": {"bar": "missed, with a mean error in a change of 0.92 eV, against a bar of 0.35 and 1.76 for predicting no change", "least_change_taken_as_resolved": "0.95 eV"}, "conduction offset": {"bar": "missed, with a mean error in a change of 0.70 eV, against a bar of 0.35 and 1.42 for predicting no change", "least_change_taken_as_resolved": "0.95 eV"}}}, "known_limit": "Our DFT code often warns that a k-mesh, which is shifted off Γ, lacks the crystal's symmetry. For 107 bulk crystals with that warning, the HSE06 gaps were within 0.1 eV of VASP's. Its effect on the slabs is untested.", "warnings": ["Nothing tests how far the two crystals would react in time, or whether this interface could be grown. Other faces, endings or oxygen contents can give very different values."], "caution": "Some of these results are doubtful; see the notes after them.", "substrate": {"formula": "ZrSiO4", "space_group": "I4_1/amd", "lattice_lengths_A": [6.605, 6.605, 5.99], "face": "(100)", "cells_in_the_ending": 1, "outer_planes_before_relaxing": "O₂, Zr₂Si₂O₄ at 1.2 Å, O₂ at 2.4 Å", "on_the_relaxed_bare_face": "each element's outermost atom lies at a depth of 0.0 Å for O, 1.1 Å for Si and 1.2 Å for Zr", "hse06_gap_eV": 6.49, "r2scan_rvv10_gap_without_spin_orbit_coupling_eV": 5.27, "spin_orbit_coupling_included": true, "bare_ionisation_energy_eV": 9.01, "bare_electron_affinity_eV": 2.52}, "film": {"formula": "CdGeAs2", "space_group": "I-42d", "lattice_lengths_A": [5.96, 5.96, 11.266], "face": "(101)", "cells_in_the_ending": 2, "outer_planes_before_relaxing": "Cd, As at 0.7 Å, Cd at 1.3 Å, As₂ at 2.1 Å", "on_the_relaxed_bare_face": "each element's outermost atom lies at a depth of 0.0 Å for As, 0.5 Å for Cd and 2.1 Å for Ge", "note": "The lattice lengths are the unstrained crystal's, and the bare levels the strained film's.", "hse06_gap_eV": 0.45, "r2scan_rvv10_gap_without_spin_orbit_coupling_eV": 0.15, "spin_orbit_coupling_included": true, "bare_ionisation_energy_eV": 4.94, "bare_electron_affinity_eV": 4.49}, "fit": "2 cells of CdGeAs₂(101) on 2 of ZrSiO₄(100), with [010] along [001], in 79.1 Å² and 224 atoms; the film is strained by +3.7% and +0.5% in the plane and −1.4% along its normal", "values": {"valence_offset_eV": 4.23, "conduction_offset_eV": -1.8, "work_of_separation_J_per_m2": 0.56, "shortest_distance_across_A": 2.35, "interface_dipole_eV": 0.17, "alignment": "straddling (type I), with the lower conduction edge in CdGeAs₂ and the higher valence edge in CdGeAs₂"}, "standard_errors": {}, "definitions": {"valence_offset_eV": "The film's valence edge less the substrate's.", "conduction_offset_eV": "The film's conduction edge less the substrate's.", "work_of_separation_J_per_m2": "The energy to part the interface into two relaxed slabs, with the film still strained.", "shortest_distance_across_A": "The shortest distance between an atom of the substrate and one of the film.", "interface_dipole_eV": "How far joining raises the film's levels against the substrate's, from where a common vacuum level puts them."}, "search": ["the learned potential PET-MAD, with D3's dispersion, relaxed 32 placings, and has a work of separation of 0.62 J/m² for this one", "ZrSiO₄ ends, before relaxing and in one cell of its face, in O₂, Zr₂Si₂O₄ at 1.2 Å, O₂ at 2.4 Å", "CdGeAs₂(101) is made neutral by a partly filled outer plane, and ends, before relaxing and in 2 cells of its face, in Cd, As at 0.7 Å, Cd at 1.3 Å, As₂ at 2.1 Å"], "other_endings": [], "bonding": "shortest distance across 2.35 Å (Cd–O, the film's atom first); contacts within 1.17 times their covalent radii and 0.7 Å of both atoms' shortest: Cd–O 2.5 per nm² at 2.35–2.43 Å, As–Zr 1.3 per nm² at 2.89 Å", "structure": {"cell_A": [[5.99, 0.0, 0.0], [0.0, 13.211, 0.0], [0.0, 0.0, 60.48]], "symbols": "O O Zr Zr Si Si O O O O O O O O Zr Zr Si Si O O O O O O O O Zr Zr Si Si O O O O O O O O Zr Zr Si Si O O O O O O O O Zr Zr Si Si O O O O O O O O Zr Zr Si Si O O O O O O O O Zr Zr Si Si O O O O O O O O Zr Zr Si Si O O O O O O O O Zr Zr Si Si O O O O O O O O Zr Zr Si Si O O O O O O O O Zr Zr Si Si O O O O O O O O Zr Zr Si Si O O O O O O Cd As Cd As As Ge Ge As As Ge Ge As As Cd Cd As As Cd Cd As As Ge Ge As As Ge Ge As As Cd Cd As As Cd Cd As As Ge Ge As As Ge Ge As As Cd Cd As As Cd Cd As As Ge Ge As As Ge Ge As As Cd Cd As As Cd Cd As As Ge Ge As As Ge Ge As As Cd As Cd", "substrate_atoms": 144, "positions_from_the_learned_potential_A": [[4.75, 3.3, 7.08], [5.73, 13.21, 7.08], [1.43, 13.21, 8.3], [3.07, 3.3, 8.3], [5.96, 3.3, 8.14], [4.52, 13.21, 8.14], [1.11, 2.11, 8.12], [3.39, 1.19, 8.12], [1.11, 4.49, 8.12], [3.39, 5.41, 8.12], [5.5, 13.21, 9.49], [4.98, 3.3, 9.49], [1.9, 13.21, 10.34], [2.59, 3.3, 10.34], [4.51, 3.3, 11.55], [5.97, 13.21, 11.55], [2.99, 13.21, 11.55], [1.51, 3.3, 11.55], [4.06, 5.38, 11.56], [0.44, 4.52, 11.56], [4.06, 1.22, 11.56], [0.44, 2.08, 11.56], [2.57, 3.3, 12.77], [1.92, 0.0, 12.77], [4.92, 3.3, 13.64], [5.57, 0.0, 13.64], [1.5, 0.0, 14.86], [2.99, 3.3, 14.86], [0.0, 3.3, 14.86], [4.49, 0.0, 14.86], [1.07, 2.08, 14.86], [3.42, 1.22, 14.86], [1.07, 4.52, 14.86], [3.42, 5.39, 14.86], [5.57, 0.0, 16.07], [4.92, 3.3, 16.07], [1.92, 0.0, 16.94], [2.57, 3.3, 16.94], [4.49, 3.3, 18.16], [0.0, 0.0, 18.16], [2.99, 0.0, 18.16], [1.5, 3.3, 18.16], [4.07, 5.39, 18.16], [0.42, 4.52, 18.16], [4.07, 1.22, 18.16], [0.42, 2.08, 18.16], [2.57, 3.3, 19.38], [1.92, 0.0, 19.38], [4.92, 3.3, 20.24], [5.57, 0.0, 20.24], [1.51, 13.21, 21.44], [2.96, 3.3, 21.45], [5.97, 3.3, 21.47], [4.49, 0.01, 21.44], [1.05, 2.08, 21.47], [3.42, 1.23, 21.46], [1.05, 4.52, 21.47], [3.42, 5.38, 21.45], [5.56, 0.02, 22.68], [4.89, 3.3, 22.7], [1.95, 0.03, 23.57], [2.5, 3.3, 23.55], [4.4, 3.29, 24.73], [0.01, 13.21, 24.68], [2.94, 13.19, 24.88], [1.51, 3.3, 24.89], [4.07, 5.41, 24.91], [0.38, 4.5, 24.93], [4.07, 1.18, 24.9], [0.38, 2.1, 24.91], [2.71, 3.29, 25.97], [1.74, 6.69, 25.94], [4.75, 9.91, 7.08], [5.73, 6.6, 7.08], [1.43, 6.6, 8.3], [3.07, 9.91, 8.3], [5.96, 9.91, 8.14], [4.52, 6.6, 8.14], [1.11, 8.72, 8.12], [3.39, 7.79, 8.12], [1.11, 11.1, 8.12], [3.39, 12.02, 8.12], [5.5, 6.6, 9.49], [4.98, 9.91, 9.49], [1.9, 6.6, 10.34], [2.59, 9.91, 10.34], [4.51, 9.91, 11.55], [5.97, 6.61, 11.55], [2.99, 6.6, 11.55], [1.51, 9.91, 11.55], [4.06, 11.99, 11.56], [0.44, 11.13, 11.56], [4.06, 7.83, 11.56], [0.44, 8.69, 11.56], [2.57, 9.91, 12.77], [1.92, 6.61, 12.77], [4.92, 9.91, 13.64], [5.57, 6.61, 13.64], [1.5, 6.61, 14.86], [2.99, 9.91, 14.86], [0.0, 9.91, 14.86], [4.49, 6.61, 14.86], [1.07, 8.69, 14.86], [3.42, 7.82, 14.86], [1.07, 11.13, 14.86], [3.42, 11.99, 14.86], [5.57, 6.61, 16.07], [4.92, 9.91, 16.07], [1.92, 6.61, 16.94], [2.57, 9.91, 16.94], [4.49, 9.91, 18.16], [0.0, 6.61, 18.16], [2.99, 6.61, 18.16], [1.5, 9.91, 18.16], [4.07, 11.99, 18.16], [0.42, 11.13, 18.16], [4.07, 7.82, 18.16], [0.42, 8.69, 18.16], [2.57, 9.91, 19.38], [1.92, 6.61, 19.38], [4.92, 9.91, 20.24], [5.57, 6.61, 20.24], [1.51, 6.61, 21.44], [3.0, 9.91, 21.43], [5.99, 9.91, 21.46], [4.48, 6.59, 21.44], [1.06, 8.69, 21.47], [3.42, 7.82, 21.46], [1.06, 11.13, 21.47], [3.42, 12.0, 21.46], [5.56, 6.57, 22.67], [4.9, 9.91, 22.68], [1.96, 6.55, 23.54], [2.58, 9.93, 23.49], [4.45, 9.9, 24.76], [0.01, 6.6, 24.66], [2.94, 6.61, 24.86], [1.49, 9.91, 24.71], [4.08, 12.01, 24.88], [0.4, 11.13, 24.7], [4.08, 7.79, 24.88], [0.4, 8.69, 24.66], [2.58, 9.87, 25.91], [1.77, 13.12, 26.0], [4.41, 5.8, 52.94], [2.46, 4.28, 53.4], [3.99, 2.51, 52.14], [2.77, 0.17, 51.91], [0.22, 7.16, 51.8], [4.13, 11.75, 50.77], [1.51, 5.08, 51.31], [0.13, 3.07, 50.66], [3.13, 9.58, 50.98], [1.41, 1.07, 50.06], [4.51, 7.7, 50.06], [0.05, 12.28, 49.45], [3.02, 5.77, 49.47], [1.57, 10.14, 48.83], [4.43, 3.67, 48.71], [2.79, 1.66, 48.11], [5.82, 8.28, 48.08], [4.44, 12.9, 47.45], [1.45, 6.3, 47.45], [2.99, 10.81, 46.65], [5.98, 4.2, 46.65], [4.45, 8.87, 46.14], [1.46, 2.26, 46.14], [0.16, 0.25, 45.5], [3.15, 6.85, 45.5], [1.45, 11.45, 44.85], [4.45, 4.84, 44.85], [5.98, 9.5, 44.34], [2.99, 2.9, 44.34], [1.45, 7.41, 43.55], [4.44, 0.8, 43.55], [2.81, 12.01, 42.9], [5.8, 5.41, 42.9], [4.44, 10.01, 42.25], [1.45, 3.41, 42.25], [2.99, 7.92, 41.46], [5.98, 1.31, 41.46], [4.45, 5.98, 40.95], [1.46, 12.59, 40.95], [0.16, 10.57, 40.31], [3.15, 3.97, 40.31], [1.45, 8.56, 39.66], [4.45, 1.95, 39.66], [5.98, 6.61, 39.15], [2.99, 0.01, 39.15], [1.45, 4.52, 38.36], [4.44, 11.13, 38.36], [2.81, 9.12, 37.71], [5.8, 2.52, 37.71], [4.44, 7.12, 37.06], [1.45, 0.52, 37.06], [2.99, 5.03, 36.27], [5.98, 11.64, 36.27], [4.45, 3.09, 35.76], [1.46, 9.7, 35.76], [0.16, 7.68, 35.11], [3.15, 1.08, 35.11], [1.45, 5.67, 34.47], [4.45, 12.27, 34.47], [5.98, 3.73, 33.96], [2.99, 10.33, 33.96], [1.45, 1.63, 33.16], [4.44, 8.24, 33.16], [2.82, 6.24, 32.55], [5.76, 12.89, 32.49], [4.55, 4.37, 31.75], [1.48, 10.95, 31.87], [3.04, 2.23, 31.12], [0.07, 8.83, 31.22], [4.41, 0.24, 30.49], [1.5, 6.86, 30.6], [0.13, 4.97, 29.62], [3.08, 11.5, 29.87], [1.15, 2.8, 29.78], [4.48, 9.45, 29.45], [5.78, 1.14, 28.66], [3.34, 7.32, 29.04], [1.2, 12.11, 28.05], [5.61, 10.04, 27.45], [1.66, 8.46, 27.52]], "relaxed_positions_A": [[4.75, 3.3, 7.08], [5.73, 13.21, 7.08], [1.43, 13.21, 8.3], [3.07, 3.3, 8.3], [5.96, 3.3, 8.14], [4.52, 13.21, 8.14], [1.11, 2.11, 8.12], [3.39, 1.19, 8.12], [1.11, 4.49, 8.12], [3.39, 5.41, 8.12], [5.5, 13.21, 9.49], [4.98, 3.3, 9.49], [1.9, 13.21, 10.34], [2.59, 3.3, 10.34], [4.51, 3.3, 11.55], [5.97, 13.21, 11.55], [2.99, 13.21, 11.55], [1.51, 3.3, 11.55], [4.06, 5.38, 11.56], [0.44, 4.52, 11.56], [4.06, 1.22, 11.56], [0.44, 2.08, 11.56], [2.57, 3.3, 12.77], [1.92, 0.0, 12.77], [4.92, 3.3, 13.64], [5.57, 0.0, 13.64], [1.5, 0.0, 14.86], [2.99, 3.3, 14.86], [0.0, 3.3, 14.86], [4.49, 0.0, 14.86], [1.07, 2.08, 14.86], [3.42, 1.22, 14.86], [1.07, 4.52, 14.86], [3.42, 5.39, 14.86], [5.57, 0.0, 16.07], [4.92, 3.3, 16.07], [1.92, 0.0, 16.94], [2.57, 3.3, 16.94], [4.49, 3.3, 18.16], [0.0, 0.0, 18.16], [2.99, 0.0, 18.16], [1.5, 3.3, 18.16], [4.07, 5.39, 18.16], [0.42, 4.52, 18.16], [4.07, 1.22, 18.16], [0.42, 2.08, 18.16], [2.57, 3.3, 19.38], [1.92, 0.0, 19.38], [4.92, 3.3, 20.24], [5.57, 0.0, 20.24], [1.51, 13.21, 21.47], [2.96, 3.3, 21.47], [5.97, 3.3, 21.47], [4.49, 0.01, 21.46], [1.05, 2.08, 21.47], [3.42, 1.23, 21.46], [1.05, 4.52, 21.47], [3.42, 5.38, 21.44], [5.57, 0.03, 22.68], [4.88, 3.3, 22.69], [1.96, 0.04, 23.56], [2.49, 3.3, 23.55], [4.4, 3.29, 24.75], [0.01, 13.2, 24.71], [2.94, 13.19, 24.88], [1.5, 3.3, 24.88], [4.07, 5.41, 24.91], [0.37, 4.49, 24.91], [4.07, 1.18, 24.9], [0.38, 2.1, 24.9], [2.71, 3.29, 25.96], [1.71, 6.69, 25.94], [4.75, 9.91, 7.08], [5.73, 6.6, 7.08], [1.43, 6.6, 8.3], [3.07, 9.91, 8.3], [5.96, 9.91, 8.14], [4.52, 6.6, 8.14], [1.11, 8.72, 8.12], [3.39, 7.79, 8.12], [1.11, 11.1, 8.12], [3.39, 12.02, 8.12], [5.5, 6.6, 9.49], [4.98, 9.91, 9.49], [1.9, 6.6, 10.34], [2.59, 9.91, 10.34], [4.51, 9.91, 11.55], [5.97, 6.61, 11.55], [2.99, 6.6, 11.55], [1.51, 9.91, 11.55], [4.06, 11.99, 11.56], [0.44, 11.13, 11.56], [4.06, 7.83, 11.56], [0.44, 8.69, 11.56], [2.57, 9.91, 12.77], [1.92, 6.61, 12.77], [4.92, 9.91, 13.64], [5.57, 6.61, 13.64], [1.5, 6.61, 14.86], [2.99, 9.91, 14.86], [0.0, 9.91, 14.86], [4.49, 6.61, 14.86], [1.07, 8.69, 14.86], [3.42, 7.82, 14.86], [1.07, 11.13, 14.86], [3.42, 11.99, 14.86], [5.57, 6.61, 16.07], [4.92, 9.91, 16.07], [1.92, 6.61, 16.94], [2.57, 9.91, 16.94], [4.49, 9.91, 18.16], [0.0, 6.61, 18.16], [2.99, 6.61, 18.16], [1.5, 9.91, 18.16], [4.07, 11.99, 18.16], [0.42, 11.13, 18.16], [4.07, 7.82, 18.16], [0.42, 8.69, 18.16], [2.57, 9.91, 19.38], [1.92, 6.61, 19.38], [4.92, 9.91, 20.24], [5.57, 6.61, 20.24], [1.51, 6.61, 21.46], [3.0, 9.91, 21.45], [5.99, 9.91, 21.47], [4.49, 6.59, 21.45], [1.06, 8.68, 21.46], [3.42, 7.81, 21.46], [1.06, 11.13, 21.46], [3.42, 12.0, 21.46], [5.57, 6.57, 22.67], [4.89, 9.91, 22.67], [1.97, 6.55, 23.53], [2.56, 9.93, 23.49], [4.44, 9.9, 24.78], [0.0, 6.6, 24.69], [2.93, 6.6, 24.87], [1.49, 9.91, 24.71], [4.08, 12.01, 24.87], [0.4, 11.13, 24.67], [4.08, 7.79, 24.88], [0.4, 8.69, 24.64], [2.58, 9.87, 25.9], [1.75, 13.13, 25.98], [4.41, 5.8, 52.93], [2.47, 4.29, 53.39], [3.99, 2.52, 52.13], [2.77, 0.17, 51.9], [0.23, 7.16, 51.79], [4.14, 11.75, 50.76], [1.51, 5.09, 51.3], [0.13, 3.08, 50.65], [3.13, 9.59, 50.98], [1.41, 1.08, 50.05], [4.51, 7.71, 50.05], [0.06, 12.29, 49.45], [3.02, 5.78, 49.47], [1.58, 10.15, 48.83], [4.43, 3.68, 48.7], [2.8, 1.67, 48.1], [5.82, 8.29, 48.08], [4.44, 12.91, 47.44], [1.45, 6.3, 47.44], [2.99, 10.81, 46.64], [5.99, 4.21, 46.64], [4.45, 8.88, 46.13], [1.46, 2.27, 46.13], [0.16, 0.25, 45.49], [3.16, 6.86, 45.49], [1.46, 11.45, 44.85], [4.45, 4.85, 44.85], [5.99, 9.51, 44.33], [2.99, 2.9, 44.33], [1.45, 7.41, 43.54], [4.44, 0.81, 43.54], [2.81, 12.02, 42.89], [5.81, 5.41, 42.89], [4.44, 10.02, 42.25], [1.45, 3.41, 42.25], [2.99, 7.92, 41.45], [5.99, 1.32, 41.45], [4.45, 5.99, 40.94], [1.46, 12.59, 40.94], [0.16, 10.58, 40.3], [3.16, 3.97, 40.3], [1.46, 8.56, 39.65], [4.45, 1.96, 39.65], [5.99, 6.62, 39.14], [2.99, 0.01, 39.14], [1.45, 4.53, 38.35], [4.44, 11.13, 38.35], [2.81, 9.13, 37.7], [5.81, 2.52, 37.7], [4.44, 7.13, 37.05], [1.45, 0.52, 37.05], [2.99, 5.04, 36.26], [5.99, 11.64, 36.26], [4.45, 3.1, 35.75], [1.46, 9.7, 35.75], [0.16, 7.69, 35.1], [3.16, 1.08, 35.1], [1.46, 5.67, 34.46], [4.45, 12.28, 34.46], [5.99, 3.73, 33.95], [2.99, 10.34, 33.95], [1.45, 1.64, 33.15], [4.44, 8.24, 33.15], [2.81, 6.24, 32.53], [5.76, 12.9, 32.48], [4.56, 4.37, 31.75], [1.47, 10.95, 31.89], [3.05, 2.23, 31.09], [0.08, 8.82, 31.19], [4.42, 0.24, 30.5], [1.51, 6.85, 30.57], [0.13, 4.97, 29.61], [3.08, 11.49, 29.88], [1.17, 2.8, 29.76], [4.46, 9.44, 29.46], [5.76, 1.15, 28.64], [3.33, 7.32, 28.98], [1.19, 12.13, 28.13], [5.56, 10.09, 27.44], [1.61, 8.54, 27.58]], "largest_force_eV_per_A": 0.065}, "notes_on_the_results": {"warnings": ["CdGeAs₂'s bare levels, and so the dipole, are those of its partly filled plane, and may be far from a real surface's. So may the line-up, where the crystals hardly bond.", "Alone, the slab of CdGeAs₂ has rearranged, moving an atom of Cd by 1.2 Å, much as in the joined cell. Its bare levels are that slab's, and the work is measured against it."]}, "run_times": ["structure search with the learned potential PET-MAD and D3 (224 atoms): 1,150 s on 16 vCPUs (AMD EPYC).", "r²SCAN+rVV10 potentials and edges of a bulk crystal in our DFT code, 2 runs (8 to 12 atoms): 5 to 8 s each on 16 vCPUs (AMD EPYC).", "HSE06 band edges of a bulk crystal in our DFT code, 2 runs (8 to 12 atoms): 9 to 21 s each on 16 vCPUs (AMD EPYC).", "r²SCAN+rVV10 relaxation of a slab in our DFT code, 3 runs (80 to 224 atoms): 173 to 1,791 s each on 16 vCPUs (AMD EPYC, Intel Xeon).", "r²SCAN+rVV10 single point of a slab in our DFT code, 3 runs (80 to 224 atoms): 57 to 611 s each on 16 vCPUs (AMD EPYC, Intel Xeon)."]}